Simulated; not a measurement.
{"film": "amorphous In–Sc oxide (In:Sc = 5:1)", "defect": "an oxygen vacancy", "series": "Oxygen vacancies in amorphous In–Sc oxide (In:Sc = 5:1), from site to site", "method": "Plane-wave PAW DFT in our DFT code, at the one k-point (¼, ¼, ¼) and at the film's own fixed lattice. r²SCAN found the structures, with the middle of a smooth cutoff at 330 eV in the searches and then at 540 eV. HSE06, DD-PBE0 and HISS are single points at those structures, at 510 eV. DD-PBE0 has 1/ε∞ = 0.246 of exact exchange, by the film's calculated ε∞, and HISS is a double range-separated hybrid. An even number of electrons was relaxed without spin, and then tested for a lower magnetic state in r²SCAN, but in the hybrids only at saddles with a narrow gap. \"HSE06, relaxed\" is no single point, but has each structure converged again in HSE06. At each charge DFT relaxed starting structures about the site, and for a full shell that stayed there a learned potential proposed more. The lowest form at the site was taken, which needn't be the lowest in the cell. Where hops were searched, it then settled, step by step, into any lower minimum that it reaches with its electrons kept, either over less than 0.2 eV or, if that minimum is no hop away, by a way no higher than its lowest hop. Values are for the settled form unless they say otherwise. A vacancy lies at that O site of the perfect film which is left over when all O are matched to those by the least movement, so it can move while trapped electrons stay on some of the same metals. An ionised one often settles at another site, and its main level then includes that move. Annealing, which wasn't done, would let an ionised one find lower sites and the glass close up further about it, and so raise its levels. Where no other start held two electrons, some moved metals or an O by 1 to 3 Å to make room for them, and how fast such a form arises is unknown. A hop moves an O or H by over 1.5 Å to another site, or changes what an H is bonded to. It keeps any trapped electrons at every minimum and saddle on its way, and in r²SCAN has a barrier back of at least 0.15 eV. Its barrier is r²SCAN's highest saddle over the start, with no zero-point energy or correction for images. Where it has several, those within 0.1 eV of that one were tested too, and some lower ones, as where its prefactor is large. Its rate adds the waiting time over any of them that lengthens the wait by a quarter or more in some method. An untested one may still be the slowest. A rate is along that one way, and counts no time in any minimum but the start. A hop's end may fall further. A single hop may be undone, so these aren't the activation energies of diffusion. Climbing-image nudged elastic bands (NEBs) ran towards the likeliest neighbouring minima. A saddle was sought at each hump, and any that converged was relaxed down both sides, until saddles, or NEBs with no hump, joined the two ends, or a few rounds had run. The lowest hops found are given, with each sort of end in turn. Rates are from harmonic transition-state theory with quantum modes and no thermal expansion, times Skodje and Truhlar's tunnelling factor for a parabolic barrier. A prefactor is one saddle's rate divided by exp(−barrier/kT), so it includes the zero-point energy, which the barrier leaves out. Every method's rate has r²SCAN's prefactor, in which any other mode within 15 cm⁻¹ of zero counts as 15. The modes are the whole cell's, at the lower cutoff. Structures and charges are r²SCAN's. A metal counts as bonded to O and to H within 2.65 and 2.45 Å for In and 2.7 and 2.5 Å for Sc. A bond to O is broken or made if it passes that by 0.15 Å on both sides. Coordinates are in Å from the O, the vacant site, the H or the middle of two H.", "film's_making": "The film is modelled by 6 cubic and periodic cells of 150 atoms, with no surface and no hydrogen of their own. They're fully oxidised (In at +3, Sc at +3), so no cation dopes them, and they have no carriers. A learned potential cooled each from a melt, at 30 K/ps from 1,900 to 700 K, at no pressure. Its cations began mixed at random, and cells so small can't show whether they would separate. 2 more of this film's cells were dropped for beginning to crystallise. r²SCAN relaxed the cells to zero pressure, though a cube keeps a shear stress, mostly of 1 to 2 GPa, and aged them: it put a vacancy (neutral, and +2) or a proton at each O, or a hydride beside each metal atom, relaxed, undid that and relaxed again, and kept forms that were over 0.04 eV lower with no O–O or metal–metal bond. A wider search can still find lower ones. A sputtered or ALD film isn't made so, and its structure may differ.", "known_errors": "A random sample of defects was repeated, across some tens of amorphous oxides of In or Sn with various other cations. At the same structures, 55 r²SCAN barriers differed in VASP by 0.04 eV (root mean square; 5% of their mean). Against the RPA at the same structures, 227 barriers differed by 14% of their mean in r²SCAN, 8% in HSE06, 7% in DD-PBE0 and 18% in HISS (root mean squares). On average r²SCAN's were 7% lower, and HISS's 7% higher. The following tests are of the same methods in amorphous In–Ga–Zn oxides, and not in this film. At 34 sites r²SCAN's search was repeated with twice the effort and another seed. Of their 50 lowest barriers, 37 stayed within 0.05 eV. The rest moved by a median of 24%, and three several-fold, mostly as the defect began in another form. At the full cutoff and with opposite finite differences, 12 hops' r²SCAN prefactors moved by 0.08 of a decade (root mean square; 20%), but the harmonic approximation itself wasn't tested. Converged again in cells eight times as large, in r²SCAN at the lower cutoff, 61 barriers moved by 0.10 eV (root mean square; 12% of their mean), and most where the defect rearranges the film widely. Nine more had saddles whose filled level lay over r²SCAN's conduction edge or within 0.3 eV of it, and at least four of those ionised. Even with their electrons kept at the defect, the nine fell by 25% on average (17% in HSE06 at those structures), and two by over 75%. ", "lab_check": "Nothing that this method gives for defects in this film has been checked against measurements. Against six measured amorphous oxides with Sn or Mg, HSE06's gaps were on average 31% too narrow, and HISS's and DD-PBE0's 12 and 15% off (root mean squares). What follows is of the same method in oxides of In, Ga and Zn alone. We found no measured barrier or rate that is known to be this defect's, so these values are unchecked. Models of films' anneals and transistors' drift that were built on like calculations have missed their tests against measurements.", "cell": {"atoms": "In50 Sc10 O90", "side_Å": 12.54, "film's_density_g/cm³": 6.45}, "site": "cell 3, site 141 (InSc3), an O that was chosen at random, apart from its cell's others, but its defect then led to a lower form of the cell, in which it needn't be a typical one", "charges": [{"charge": "+2", "start": {"vacant_O_site_in_the_perfect_film": {"its_metals_(and_how_many_O_each_has)": "Sc at 2.07 Å (6 O), Sc at 2.10 Å (6 O), In at 2.15 Å (5 O), Sc at 2.32 Å (6 O)", "Bader_charge_e": -1.36, "electron's_potential_energy_over_the_mean_at_O_eV": 0.39}}, "search": "12 relaxations at neighbouring places, 23 NEBs and 23 saddles", "hops": [{"hop": "the vacancy moves", "saddles_on_the_way": 1, "film's_change": {"furthest_move": "O by 2.11 Å", "move_over_0.5_Å": "7 O, 1 In and 1 Sc", "bonds_broken": "3 In–O and 1 Sc–O", "bonds_made": "6 In–O and 3 Sc–O"}, "saddle": {"its_unstable_mode_moves_most": "O", "moving_O's_metals": "Sc at 1.96 Å (5 O), Sc at 2.00 Å (6 O), In at 2.56 Å (6 O)", "atoms_within_3.5_Å_of_the_moving_O_xyz": "O 0.00 0.00 0.00; Sc -1.68 -0.06 -1.01; Sc 1.60 -0.66 1.00; In -0.44 1.90 1.65; O -1.75 2.02 0.02; O 1.54 1.22 1.86; In 1.66 0.24 -2.28; O 2.79 0.31 -0.34; O 1.12 -2.57 0.60; O -1.46 -2.16 -1.21; O -1.51 1.08 -2.62; O 1.54 2.23 -1.75; Sc -0.90 -3.09 0.58; In -0.48 3.01 -1.49; Sc 2.56 2.29 0.33; O 0.76 3.37 0.44; O -1.10 0.63 3.25", "imaginary_wavenumber_cm⁻¹": 141}, "end": {"metals_about_the_emptied_site": "InSc2"}, "end_over_the_start_eV": {"r²SCAN": -0.96, "HSE06": -0.88, "DD-PBE0": -0.88, "HISS": -0.79, "HSE06, relaxed": -0.89}, "barrier_eV": {"r²SCAN": 0.28, "HSE06": 0.3, "DD-PBE0": 0.3, "HISS": 0.35, "HSE06, relaxed": 0.3}, "barrier's_range_across_methods": {"eV": 0.06, "percent_of_their_mean": 21}, "zero-point_change_eV": -0.02, "rates": {"100 °C": {"prefactor_THz": 12.0, "log10_of_the_rate_per_second": {"r²SCAN": 9.3, "HSE06": 9.0, "DD-PBE0": 9.0, "HISS": 8.4, "HSE06, relaxed": 9.1}, "range_in_decades": 0.9}, "250 °C": {"prefactor_THz": 12.0, "log10_of_the_rate_per_second": {"r²SCAN": 10.4, "HSE06": 10.2, "DD-PBE0": 10.2, "HISS": 9.8, "HSE06, relaxed": 10.2}, "range_in_decades": 0.6}, "400 °C": {"prefactor_THz": 13.0, "log10_of_the_rate_per_second": {"r²SCAN": 11.0, "HSE06": 10.8, "DD-PBE0": 10.8, "HISS": 10.5, "HSE06, relaxed": 10.9}, "range_in_decades": 0.5}}}, {"hop": "the vacancy moves", "saddles_on_the_way": 1, "film's_change": {"furthest_move": "O by 2.59 Å", "move_over_0.5_Å": "4 O, 1 Sc and 1 In", "bonds_broken": "2 In–O and 1 Sc–O", "bonds_made": "5 In–O and 3 Sc–O"}, "saddle": {"its_unstable_mode_moves_most": "O", "moving_O's_metals": "Sc at 1.86 Å (5 O), In at 1.99 Å (4 O)", "atoms_within_3.5_Å_of_the_moving_O_xyz": "O 0.00 0.00 0.00; Sc 0.58 -0.58 -1.66; In 0.67 1.18 1.45; O -1.41 -1.38 -1.89; O -0.72 0.31 2.67; O 2.68 -0.14 -1.22; O -2.61 1.51 -0.12; In -3.09 -0.41 -0.86; O 1.36 -2.50 -1.70; O -2.96 -0.81 1.40; In -1.48 -1.94 2.33; O -0.48 -3.27 0.79; O 2.68 1.19 1.78; O 0.06 0.37 -3.43; O 0.60 3.20 1.15", "imaginary_wavenumber_cm⁻¹": 80}, "end": {"metals_about_the_emptied_site": "In2Sc2"}, "end_over_the_start_eV": {"r²SCAN": -0.4, "HSE06": -0.38, "DD-PBE0": -0.38, "HISS": -0.41, "HSE06, relaxed": -0.39}, "barrier_eV": {"r²SCAN": 0.59, "HSE06": 0.59, "DD-PBE0": 0.59, "HISS": 0.61, "HSE06, relaxed": 0.58}, "barrier's_range_across_methods": {"eV": 0.02, "percent_of_their_mean": 4}, "zero-point_change_eV": 0.0, "rates": {"100 °C": {"prefactor_THz": 3.4, "log10_of_the_rate_per_second": {"r²SCAN": 4.6, "HSE06": 4.6, "DD-PBE0": 4.6, "HISS": 4.3, "HSE06, relaxed": 4.6}, "range_in_decades": 0.3}, "250 °C": {"prefactor_THz": 3.7, "log10_of_the_rate_per_second": {"r²SCAN": 6.9, "HSE06": 6.9, "DD-PBE0": 6.9, "HISS": 6.7, "HSE06, relaxed": 6.9}, "range_in_decades": 0.2}, "400 °C": {"prefactor_THz": 3.8, "log10_of_the_rate_per_second": {"r²SCAN": 8.2, "HSE06": 8.2, "DD-PBE0": 8.2, "HISS": 8.0, "HSE06, relaxed": 8.2}, "range_in_decades": 0.2}}}, {"hop": "the vacancy moves", "saddles_on_the_way": 2, "film's_change": {"furthest_move": "O by 3.07 Å", "move_over_0.5_Å": "10 O and 4 In", "bonds_broken": "9 In–O", "bonds_made": "10 In–O and 3 Sc–O"}, "saddle": {"its_unstable_mode_moves_most": "O", "moving_O's_metals": "In at 2.36 Å (6 O), In at 2.45 Å (6 O), In at 2.53 Å (5 O), Sc at 2.53 Å (6 O), Sc at 2.56 Å (6 O)", "atoms_within_3.5_Å_of_the_moving_O_xyz": "O 0.00 0.00 0.00; In -1.70 -1.63 -0.03; In -1.53 1.86 -0.44; In 1.63 0.05 1.93; Sc 1.08 1.09 -2.02; Sc 1.69 -1.82 -0.62; O -0.13 -2.73 -0.98; O 1.60 -2.00 1.44; O 1.29 -0.95 -2.48; O -0.93 1.51 -2.41; O 0.59 2.87 -0.73; O -2.18 1.70 1.56; O -1.61 -1.81 2.21; O 1.73 2.06 2.12; In -1.45 0.28 3.12", "imaginary_wavenumber_cm⁻¹": 107}, "end": {"metals_about_the_emptied_site": "In3"}, "end_over_the_start_eV": {"r²SCAN": -0.48, "HSE06": -0.52, "DD-PBE0": -0.51, "HISS": -0.62, "HSE06, relaxed": -0.53}, "barrier_eV": {"r²SCAN": 0.64, "HSE06": 0.77, "DD-PBE0": 0.76, "HISS": 0.85, "HSE06, relaxed": 0.75}, "barrier's_range_across_methods": {"eV": 0.21, "percent_of_their_mean": 28}, "zero-point_change_eV": -0.07, "other_saddles_that_slow_it": [{"over_r²SCAN's_highest_eV": {"r²SCAN": -0.22, "HSE06": -0.36, "DD-PBE0": -0.35, "HISS": -0.44}, "imaginary_wavenumber_cm⁻¹": 45, "zero-point_change_eV": -0.02, "prefactor_THz": {"100 °C": 23.0, "250 °C": 23.0, "400 °C": 23.0}}], "rates": {"100 °C": {"prefactor_THz": 770.0, "log10_of_the_rate_per_second": {"r²SCAN": 6.3, "HSE06": 4.5, "DD-PBE0": 4.6, "HISS": 3.5, "HSE06, relaxed": 4.8}, "range_in_decades": 2.8}, "250 °C": {"prefactor_THz": 650.0, "log10_of_the_rate_per_second": {"r²SCAN": 8.6, "HSE06": 7.4, "DD-PBE0": 7.4, "HISS": 6.7, "HSE06, relaxed": 7.6}, "range_in_decades": 1.9}, "400 °C": {"prefactor_THz": 610.0, "log10_of_the_rate_per_second": {"r²SCAN": 9.8, "HSE06": 9.0, "DD-PBE0": 9.0, "HISS": 8.5, "HSE06, relaxed": 9.1}, "range_in_decades": 1.4}}, "notes": ["Its rates count the other saddle given too, while the barrier and the prefactor beside them are those of r²SCAN's highest alone. A height over it is from single points at both saddles, as the search left them, with spin tested only at a narrow gap. Relaxed HSE06 takes HSE06's."]}]}], "note_on_the_runs": "A run of rough relaxations has up to four, with the time of all and the steps of the longest.", "run_times": ["rough r²SCAN relaxations of a search, in our DFT code, 3 runs (149 atoms): 342 to 530 s each on 4 vCPUs (AMD EPYC, AMD EPYC 9755).", "rough r²SCAN bands, with their saddles and descents, in our DFT code, 23 runs (149 atoms): 110 to 2,811 s each on 4 vCPUs (AMD EPYC, Intel Xeon).", "r²SCAN saddle search and single point, in our DFT code, 3 runs (149 atoms): 289 to 416 s each on 8 vCPUs (AMD EPYC, Intel Xeon).", "single points in HSE06, DD-PBE0, HISS, with the search for lower states, in our DFT code, 6 runs (149 atoms): 42 to 46 s each on one H100.", "HSE06 saddle search and single point, in our DFT code, 3 runs (149 atoms): 28 to 43 s each on one H100.", "r²SCAN relaxation and single point, in our DFT code, 3 runs (149 atoms): 199 to 358 s each on 8 vCPUs (AMD EPYC, Intel Xeon).", "HSE06 relaxation and single point, in our DFT code, 3 runs (149 atoms): 21 to 22 s each on one H100.", "the whole cell's rough r²SCAN force constants, by finite differences, in our DFT code, 5 runs (149 atoms): 152 to 182 s each on one H100.", "single points in r²SCAN, HSE06, DD-PBE0, HISS, with the search for lower states, in our DFT code, 2 runs (149 atoms): 42 to 46 s each on one H100."]}